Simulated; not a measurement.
{"formula": "GeSbSe", "space_group": "Pnna", "property": "effective masses", "method": {"name": "r²SCAN+rVV10 without spin–orbit coupling or phonons, as the bare bands' conductivity masses, averaged over each edge's carriers at 300 K", "program": "The DFT code and BoltzTraP2 26.3.1", "known_error": "In our tests against HSE06 with spin–orbit coupling, r²SCAN's mean masses were 8% off for the electrons of 12 semiconductors and 13% off for the holes of nine, which were mostly too light."}, "notes": ["The layers lie in the ab plane.", "A carrier's mass is the harmonic mean over directions.", "The distance to the next band is the least at one k-point, among the states within 0.1 eV of the edge.", "Spin–orbit coupling on its heavy atoms can change the masses markedly.", "Coordinates of k are in the reciprocal axes of the conventional cell.", "The remaining notes are on the crystal's structure and ground state.", "The gap in r²SCAN+rVV10 is typically 20 to 30% too narrow, by our tests."], "caution": "Some of these results are doubtful; see the notes after them.", "values": {"electron_mass_mₑ": 0.33, "electron_masses_by_direction_mₑ": {"along b": 0.3, "along c": 0.31, "along a": 0.39}, "electron_mass_within_layers_mₑ": 0.34, "electron_density_of_states_mass_mₑ": 0.79, "effective_density_of_conduction_states_at_300_K_per_cm3": 1.8e+19, "conduction_bottom_at": "near k = (0.25, 0.4, 0.5)", "distance_to_the_next_conduction_band_eV": 0.0, "hole_mass_mₑ": 1.1, "hole_masses_by_direction_mₑ": {"along a": 1.0, "along c": 1.2, "along b": 1.3}, "hole_mass_within_layers_mₑ": 1.1, "hole_density_of_states_mass_mₑ": 3.9, "effective_density_of_valence_states_at_300_K_per_cm3": 1.9e+20, "valence_top_at": "near k = (0.17, 0.33, 0.5)", "distance_to_the_next_valence_band_eV": 0.0}, "structure": {"cell": {"a": 5.364, "b": 10.746, "c": 12.353}, "sites": [["Ge", "4c", 0.25, 0, 0.2419], ["Ge", "4d", 0.68, 0.25, 0.25], ["Sb", "8e", 0.0741, 0.5995, 0.8819], ["Se", "8e", 0.075, 0.6464, 0.3803]], "relaxed_in": "r²SCAN+rVV10", "starting_structure": "a guess, made by putting other elements into another crystal's structure, and relaxing or resizing it with learned potentials"}, "ground_state": {"method": "r²SCAN+rVV10", "program": "dft", "energy_above_hull_meV_per_atom": 14, "magnetic_order": "none"}, "notes_on_the_results": {"notes": ["HSE06 puts the valence top near k = (0.28, 0, 0), so the holes' masses may differ from these."]}, "run_times": {"this_property": ["r²SCAN+rVV10 single point with band energies, 6 runs (24 atoms, 16 k-points): from 20 s (bands at 22 k-points) to 2.2 min (bands at 251 k-points) on 16 vCPUs (AMD EPYC), summing to 8.6 min.", "r²SCAN+rVV10 single point with band energies (24 atoms, 16 k-points, bands at 2 k-points): 33 s on 4 vCPUs (AMD EPYC).", "BoltzTraP2, band interpolation and Boltzmann transport (24 atoms, 8 bands, 617 irreducible k-points): 8 s on 4 vCPUs (Intel Xeon).", "Together these used 2.3 vCPU-hours."]}}